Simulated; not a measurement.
{"material": "I-4 Hg₂GeSe₄(001) on R3m BaTiO₃(11-20)", "family": "junctions of semiconductors and insulators", "design": {"substrate": "BaTiO3 R3m", "film": "Hg2GeSe4", "fit": 1}, "method": "One abrupt interface between two stoichiometric slabs in vacuum, at 0 K, with the film strained to the substrate. Indices are on the axes of each space group's standard setting. Each crystal was relaxed beforehand in r²SCAN+rVV10 in VASP. The learned potential PET-MAD ranked its faces and endings, and with D3 chose the arrangement, and but for magnetic metals and some other magnets set the film's thinning and inner displacements and each slab's far face, which DFT holds as they are. r²SCAN+rVV10 in our DFT code (PAW, 480 eV, dipole correction) relaxed up to 6 Å on each side of the interface, and the same atoms of each slab alone, for up to three pairs of endings. The values are those of the pair with the highest work of separation less the cost of its two cuts, which is the potential's less what the bare slabs gain in DFT. Band edges are those of the unstrained bulk crystals in HSE06, plus any spin–orbit shift from r²SCAN in VASP, lined up by the atoms' potentials in each slab's middle, and followed to the interface along any field there.", "check_against_measurements": {"summary": "The valence offsets were compared with published measurements on 103 pairs, whatever face was measured, and the conduction offsets on 40, many of them derived from measured gaps. They were 0.91 and 0.93 eV off (root mean square). Half of the valence offsets were within 0.38 eV, but 19 missed by over 1 eV, and the worst by 3.9 eV. Sorted afterwards, those with a face that is said to be made neutral by a partly filled plane, or with a warning of a field, did no better than predicting no change, and those with a gap of over 6 eV were about 1.2 eV off. The work and the dipole are unchecked. About a fifth of the library was added after this comparison: most of its magnets, ordered alloys and semimetals, every crystal of over 24 atoms, and those with Pr, Nd or a noble gas.", "properties": {"valence offset": {"bar": "missed, with a mean error in a change of 0.92 eV, against a bar of 0.35 and 1.76 for predicting no change", "least_change_taken_as_resolved": "0.95 eV"}, "conduction offset": {"bar": "missed, with a mean error in a change of 0.70 eV, against a bar of 0.35 and 1.42 for predicting no change", "least_change_taken_as_resolved": "0.95 eV"}}}, "known_limit": "Our DFT code often warns that a k-mesh, which is shifted off Γ, lacks the crystal's symmetry. For 107 bulk crystals with that warning, the HSE06 gaps were within 0.1 eV of VASP's. Its effect on the slabs is untested.", "warnings": ["Nothing tests how far the two crystals would react in time, or whether this interface could be grown. Other faces, endings or oxygen contents can give very different values."], "caution": "Some of these results are doubtful; see the notes after them.", "substrate": {"formula": "BaTiO3", "space_group": "R3m", "lattice_lengths_A": [5.654, 5.654, 6.944], "face": "(11-20)", "cells_in_the_ending": 1, "outer_planes_before_relaxing": "O, BaTiO at 1.4 Å, O₂ at 2.8 Å (the cut goes through a plane of O₂, and leaves it partly filled, with O)", "on_the_relaxed_bare_face": "each element's outermost atom lies at a depth of 0.0 Å for O, 1.0 Å for Ba and 1.2 Å for Ti", "hse06_gap_eV": 3.67, "r2scan_rvv10_gap_without_spin_orbit_coupling_eV": 2.6, "spin_orbit_coupling_included": true, "bare_ionisation_energy_eV": 7.01, "bare_electron_affinity_eV": 3.35}, "film": {"formula": "Hg2GeSe4", "space_group": "I-4", "lattice_lengths_A": [5.728, 5.728, 11.331], "face": "(001)", "cells_in_the_ending": 2, "outer_planes_before_relaxing": "Hg, Se₄ at 1.3 Å, Hg₂Ge₂ at 2.8 Å", "on_the_relaxed_bare_face": "each element's outermost atom lies at a depth of 0.0 Å for Hg, 0.0 Å for Se and 1.5 Å for Ge", "note": "The lattice lengths are the unstrained crystal's, and the bare levels the strained film's.", "hse06_gap_eV": 1.12, "r2scan_rvv10_gap_without_spin_orbit_coupling_eV": 0.77, "spin_orbit_coupling_included": true, "bare_ionisation_energy_eV": 5.8, "bare_electron_affinity_eV": 4.68}, "fit": "2 cells of Hg₂GeSe₄(001) on 3 of BaTiO₃(11-20), with [100] along [1-102], in 68.0 Å² and 161 atoms; the film is strained by +4.8% and −1.1% in the plane and −1.7% along its normal", "values": {"valence_offset_eV": 1.47, "conduction_offset_eV": -1.08, "work_of_separation_J_per_m2": 0.47, "shortest_distance_across_A": 2.28, "interface_dipole_eV": 0.25, "alignment": "straddling (type I), with the lower conduction edge in Hg₂GeSe₄ and the higher valence edge in Hg₂GeSe₄"}, "standard_errors": {}, "definitions": {"valence_offset_eV": "The film's valence edge less the substrate's.", "conduction_offset_eV": "The film's conduction edge less the substrate's.", "work_of_separation_J_per_m2": "The energy to part the interface into two relaxed slabs, with the film still strained.", "shortest_distance_across_A": "The shortest distance between an atom of the substrate and one of the film.", "interface_dipole_eV": "How far joining raises the film's levels against the substrate's, from where a common vacuum level puts them."}, "search": ["the learned potential PET-MAD, with D3's dispersion, relaxed 32 placings, and has a work of separation of 0.51 J/m² for this one", "BaTiO₃ ends, before relaxing and in one cell of its face, in O, BaTiO at 1.4 Å, O₂ at 2.8 Å (the cut goes through a plane of O₂, and leaves it partly filled, with O)", "Hg₂GeSe₄(001) is made neutral by a partly filled outer plane, and ends, before relaxing and in 2 cells of its face, in Hg, Se₄ at 1.3 Å, Hg₂Ge₂ at 2.8 Å"], "other_endings": [], "bonding": "shortest distance across 2.28 Å (Hg–O, the film's atom first); contacts within 1.17 times their covalent radii and 0.7 Å of both atoms' shortest: Hg–O 1.5 per nm² at 2.28 Å, Se–Ba 2.9 per nm² at 3.69–3.79 Å", "structure": {"cell_A": [[0.015, 5.664, 0.0], [-12.005, 0.0, 0.0], [0.0, 0.0, 56.0]], "symbols": "O Ba Ti O O O Ba Ti O O O Ba Ti O O O Ba Ti O O O Ba Ti O O O Ba Ti O O O Ba Ti O O O Ba Ti O O O Ba Ti O O O Ba Ti O O O Ba Ti O O O Ba Ti O O O Ba Ti O O O Ba Ti O O O Ba Ti O O O Ba Ti O O O Ba Ti O O O Ba Ti O O O Ba Ti O O O Ba Ti O O O Ba Ti O O Hg Se Se Se Se Hg Ge Hg Ge Se Se Se Se Hg Hg Se Se Se Se Hg Ge Hg Ge Se Se Se Se Hg Hg Se Se Se Se Hg Ge Hg Ge Se Se Se Se Hg Hg Se Se Se Se Hg Ge Hg Ge Se Se Se Se Hg", "substrate_atoms": 105, "positions_from_the_learned_potential_A": [[-6.03, 4.23, 7.22], [-4.01, 5.64, 8.26], [-6.0, 3.03, 8.48], [-4.04, 2.67, 8.4], [-6.03, 4.16, 9.89], [-6.05, 1.24, 9.74], [-4.0, 2.82, 11.25], [-5.95, 0.08, 11.2], [-4.06, 5.61, 11.2], [-6.04, 1.34, 12.62], [-6.03, 4.17, 12.65], [-3.99, 5.66, 14.05], [-5.96, 2.89, 14.05], [-4.06, 2.77, 14.05], [-6.03, 4.17, 15.45], [-6.04, 1.34, 15.48], [-4.0, 2.83, 16.88], [-5.96, 0.05, 16.88], [-4.05, 5.6, 16.88], [-6.04, 1.34, 18.27], [-6.03, 4.17, 18.31], [-3.99, 5.66, 19.7], [-5.96, 2.89, 19.7], [-4.06, 2.77, 19.7], [-6.04, 4.15, 21.07], [-6.05, 1.35, 21.17], [-4.01, 2.82, 22.48], [-5.98, 0.09, 22.6], [-4.08, 5.61, 22.55], [-6.07, 1.24, 24.04], [-6.0, 4.14, 23.86], [-4.04, 5.66, 25.43], [-6.0, 3.02, 25.26], [-4.04, 2.65, 25.35], [-5.98, 4.18, 26.58], [-2.03, 4.23, 7.22], [-0.0, 5.64, 8.26], [-2.0, 3.03, 8.48], [-0.04, 2.67, 8.4], [-2.03, 4.16, 9.89], [-2.04, 1.24, 9.74], [0.0, 2.82, 11.25], [-1.94, 0.08, 11.2], [-0.06, 5.61, 11.2], [-2.04, 1.34, 12.62], [-2.03, 4.17, 12.65], [0.01, 5.66, 14.05], [-1.95, 2.89, 14.05], [-0.06, 2.77, 14.05], [-2.03, 4.17, 15.45], [-2.04, 1.34, 15.48], [0.0, 2.83, 16.88], [-1.96, 0.05, 16.88], [-0.05, 5.6, 16.88], [-2.04, 1.34, 18.27], [-2.03, 4.17, 18.31], [0.01, 5.66, 19.7], [-1.95, 2.89, 19.7], [-0.06, 2.77, 19.7], [-2.03, 4.17, 21.07], [-2.04, 1.35, 21.16], [-11.99, 2.82, 22.48], [-1.94, 0.08, 22.55], [-0.07, 5.61, 22.57], [-2.07, 1.24, 24.02], [-2.05, 4.13, 23.82], [-11.99, 5.64, 25.57], [-1.99, 2.99, 25.2], [-0.13, 2.66, 25.29], [-2.04, 4.28, 26.47], [-10.03, 4.23, 7.22], [-8.01, 5.64, 8.26], [-10.0, 3.03, 8.48], [-8.04, 2.67, 8.4], [-10.03, 4.16, 9.89], [-10.05, 1.24, 9.74], [-8.0, 2.82, 11.25], [-9.95, 0.08, 11.2], [-8.06, 5.61, 11.2], [-10.04, 1.34, 12.62], [-10.04, 4.17, 12.65], [-7.99, 5.66, 14.05], [-9.96, 2.89, 14.05], [-8.06, 2.77, 14.05], [-10.04, 4.17, 15.45], [-10.04, 1.34, 15.48], [-8.0, 2.83, 16.88], [-9.97, 0.05, 16.88], [-8.06, 5.6, 16.88], [-10.04, 1.34, 18.27], [-10.04, 4.17, 18.31], [-7.99, 5.66, 19.7], [-9.96, 2.89, 19.7], [-8.06, 2.77, 19.7], [-10.04, 4.16, 21.06], [-10.04, 1.34, 21.2], [-7.98, 2.82, 22.5], [-9.9, 0.07, 22.61], [-8.05, 5.59, 22.51], [-10.02, 1.2, 24.09], [-10.04, 4.11, 23.81], [-8.04, 5.6, 26.28], [-9.92, 2.97, 25.2], [-8.02, 2.71, 25.35], [-10.11, 4.09, 26.51], [-8.86, 3.99, 48.78], [-10.78, 2.44, 48.58], [-1.09, 5.39, 48.7], [-4.63, 2.61, 48.69], [-6.95, 5.56, 48.57], [-2.86, 1.17, 47.36], [-0.03, 4.04, 47.17], [-8.87, 1.17, 46.8], [-5.7, 3.96, 47.17], [-1.42, 2.87, 45.67], [-10.39, 5.01, 45.66], [-7.34, 2.99, 45.65], [-4.3, 5.13, 45.67], [-11.87, 1.16, 44.33], [-5.87, 1.16, 44.33], [-1.68, 5.35, 43.03], [-4.05, 2.65, 43.04], [-7.68, 5.35, 43.03], [-10.05, 2.65, 43.04], [-5.86, 4.0, 41.53], [-2.87, 1.17, 41.58], [-11.86, 4.0, 41.53], [-8.88, 1.17, 41.58], [-4.39, 0.09, 40.1], [-1.34, 2.24, 40.1], [-10.4, 0.09, 40.1], [-7.35, 2.24, 40.1], [-2.86, 3.99, 38.77], [-8.86, 3.99, 38.77], [-4.69, 2.51, 37.47], [-7.04, 5.48, 37.47], [-10.69, 2.51, 37.47], [-1.04, 5.48, 37.47], [-8.87, 1.17, 35.96], [-5.87, 4.0, 36.02], [-2.87, 1.17, 35.96], [-11.87, 4.0, 36.02], [-7.39, 2.93, 34.53], [-4.34, 5.07, 34.54], [-1.38, 2.93, 34.53], [-10.34, 5.07, 34.54], [-5.9, 1.13, 33.24], [-11.87, 1.16, 33.22], [-7.71, 5.43, 31.86], [-10.0, 2.64, 31.97], [-1.65, 5.28, 31.9], [-4.06, 2.66, 31.92], [-11.57, 4.16, 30.47], [-8.86, 1.27, 30.35], [-6.07, 3.79, 30.49], [-2.86, 1.14, 30.53], [-10.27, 0.11, 28.9], [-7.54, 2.44, 28.81], [-4.49, 0.12, 29.05], [-1.24, 2.1, 29.04], [-2.86, 3.95, 28.61]], "relaxed_positions_A": [[-6.03, 4.23, 7.22], [-4.01, 5.64, 8.26], [-6.0, 3.03, 8.48], [-4.04, 2.67, 8.4], [-6.03, 4.16, 9.89], [-6.05, 1.24, 9.74], [-4.0, 2.82, 11.25], [-5.95, 0.08, 11.2], [-4.06, 5.61, 11.2], [-6.04, 1.34, 12.62], [-6.03, 4.17, 12.65], [-3.99, 5.66, 14.05], [-5.96, 2.89, 14.05], [-4.06, 2.77, 14.05], [-6.03, 4.17, 15.45], [-6.04, 1.34, 15.48], [-4.0, 2.83, 16.88], [-5.96, 0.05, 16.88], [-4.05, 5.6, 16.88], [-6.04, 1.34, 18.27], [-6.03, 4.17, 18.31], [-3.99, 5.66, 19.7], [-5.96, 2.89, 19.7], [-4.06, 2.77, 19.7], [-6.03, 4.15, 21.08], [-6.04, 1.34, 21.18], [-4.02, 2.81, 22.49], [-5.98, 0.08, 22.58], [-4.08, 5.6, 22.56], [-6.07, 1.23, 24.05], [-6.0, 4.13, 23.88], [-4.03, 5.64, 25.42], [-6.0, 3.0, 25.28], [-4.03, 2.65, 25.36], [-5.98, 4.19, 26.58], [-2.03, 4.23, 7.22], [-0.0, 5.64, 8.26], [-2.0, 3.03, 8.48], [-0.04, 2.67, 8.4], [-2.03, 4.16, 9.89], [-2.04, 1.24, 9.74], [0.0, 2.82, 11.25], [-1.94, 0.08, 11.2], [-0.06, 5.61, 11.2], [-2.04, 1.34, 12.62], [-2.03, 4.17, 12.65], [0.01, 5.66, 14.05], [-1.95, 2.89, 14.05], [-0.06, 2.77, 14.05], [-2.03, 4.17, 15.45], [-2.04, 1.34, 15.48], [0.0, 2.83, 16.88], [-1.96, 0.05, 16.88], [-0.05, 5.6, 16.88], [-2.04, 1.34, 18.27], [-2.03, 4.17, 18.31], [0.01, 5.66, 19.7], [-1.95, 2.89, 19.7], [-0.06, 2.77, 19.7], [-2.03, 4.17, 21.08], [-2.04, 1.35, 21.16], [-12.0, 2.8, 22.48], [-1.94, 0.06, 22.54], [-0.07, 5.6, 22.57], [-2.07, 1.24, 24.01], [-2.05, 4.12, 23.83], [-12.0, 5.62, 25.51], [-1.99, 2.97, 25.2], [-0.11, 2.65, 25.28], [-2.03, 4.27, 26.48], [-10.03, 4.23, 7.22], [-8.01, 5.64, 8.26], [-10.0, 3.03, 8.48], [-8.04, 2.67, 8.4], [-10.03, 4.16, 9.89], [-10.05, 1.24, 9.74], [-8.0, 2.82, 11.25], [-9.95, 0.08, 11.2], [-8.06, 5.61, 11.2], [-10.04, 1.34, 12.62], [-10.04, 4.17, 12.65], [-7.99, 5.66, 14.05], [-9.96, 2.89, 14.05], [-8.06, 2.77, 14.05], [-10.04, 4.17, 15.45], [-10.04, 1.34, 15.48], [-8.0, 2.83, 16.88], [-9.97, 0.05, 16.88], [-8.06, 5.6, 16.88], [-10.04, 1.34, 18.27], [-10.04, 4.17, 18.31], [-7.99, 5.66, 19.7], [-9.96, 2.89, 19.7], [-8.06, 2.77, 19.7], [-10.04, 4.16, 21.07], [-10.04, 1.34, 21.2], [-7.98, 2.81, 22.51], [-9.91, 0.05, 22.59], [-8.05, 5.58, 22.52], [-10.02, 1.19, 24.08], [-10.04, 4.1, 23.82], [-8.03, 5.59, 26.0], [-9.95, 2.96, 25.21], [-8.03, 2.71, 25.34], [-10.12, 4.11, 26.5], [-8.86, 3.99, 48.75], [-10.78, 2.44, 48.55], [-1.09, 5.38, 48.68], [-4.63, 2.6, 48.66], [-6.95, 5.55, 48.55], [-2.86, 1.17, 47.34], [-0.03, 4.03, 47.15], [-8.87, 1.17, 46.78], [-5.69, 3.96, 47.14], [-1.42, 2.86, 45.65], [-10.39, 5.0, 45.64], [-7.34, 2.99, 45.63], [-4.3, 5.13, 45.65], [-11.87, 1.16, 44.31], [-5.87, 1.16, 44.31], [-1.68, 5.34, 43.01], [-4.05, 2.64, 43.02], [-7.68, 5.34, 43.01], [-10.05, 2.64, 43.02], [-5.86, 4.0, 41.51], [-2.87, 1.16, 41.56], [-11.86, 4.0, 41.51], [-8.87, 1.16, 41.56], [-4.39, 0.09, 40.07], [-1.34, 2.23, 40.08], [-10.39, 0.09, 40.07], [-7.35, 2.23, 40.08], [-2.86, 3.99, 38.74], [-8.86, 3.99, 38.74], [-4.69, 2.51, 37.44], [-7.04, 5.48, 37.45], [-10.69, 2.51, 37.44], [-1.04, 5.48, 37.45], [-8.87, 1.17, 35.94], [-5.86, 4.0, 35.99], [-2.86, 1.17, 35.94], [-11.87, 4.0, 35.99], [-7.38, 2.92, 34.51], [-4.34, 5.07, 34.52], [-1.38, 2.92, 34.51], [-10.34, 5.07, 34.52], [-5.89, 1.13, 33.18], [-11.87, 1.16, 33.16], [-7.72, 5.42, 31.88], [-10.01, 2.64, 31.95], [-1.65, 5.26, 31.89], [-4.05, 2.65, 31.92], [-11.57, 4.17, 30.44], [-8.86, 1.25, 30.35], [-6.08, 3.8, 30.47], [-2.87, 1.12, 30.52], [-10.22, 0.07, 28.87], [-7.52, 2.42, 28.82], [-4.52, 0.11, 29.07], [-1.26, 2.09, 29.03], [-2.89, 3.93, 28.57]], "largest_force_eV_per_A": 0.065}, "notes_on_the_results": {"warnings": ["BaTiO₃'s bare levels, and so the dipole, are those of its partly filled plane, and may be far from a real surface's. So may the line-up, where the crystals hardly bond.", "Hg₂GeSe₄'s bare levels, and so the dipole, are those of its partly filled plane, and may be far from a real surface's. So may the line-up, where the crystals hardly bond."]}, "run_times": ["structure search with the learned potential PET-MAD and D3 (161 atoms): 370 s on 16 vCPUs (Intel Xeon).", "r²SCAN+rVV10 potentials and edges of a bulk crystal in our DFT code, 2 runs (5 to 7 atoms): 8 to 12 s each on 16 vCPUs (AMD EPYC, Intel Xeon).", "HSE06 band edges of a bulk crystal in our DFT code, 2 runs (5 to 7 atoms): 6 to 19 s each on 16 vCPUs (AMD EPYC).", "r²SCAN+rVV10 relaxation of a slab in our DFT code, 3 runs (56 to 161 atoms): 54 to 1,092 s each on 16 vCPUs (AMD EPYC, Intel Xeon).", "r²SCAN+rVV10 single point of a slab in our DFT code, 3 runs (56 to 161 atoms): 32 to 861 s each on 16 vCPUs (AMD EPYC, Intel Xeon)."]}